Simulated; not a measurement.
{"formula": "Au2SiS3", "space_group": "Pnnm", "property": "effective masses", "method": {"name": "r²SCAN+rVV10 without spin–orbit coupling or phonons, as the bare bands' conductivity masses, averaged over each edge's carriers at 300 K", "program": "The DFT code and BoltzTraP2 26.3.1", "known_error": "In our tests against HSE06 with spin–orbit coupling, r²SCAN's mean masses were 8% off for the electrons of 12 semiconductors and 13% off for the holes of nine, which were mostly too light."}, "notes": ["The layers lie in the ab plane.", "A carrier's mass is the harmonic mean over directions.", "The distance to the next band is the least at one k-point, among the states within 0.1 eV of the edge.", "Spin–orbit coupling on its heavy atoms can change the masses markedly.", "Coordinates of k are in the reciprocal axes of the conventional cell.", "The remaining notes are on the crystal's structure and ground state.", "The gap in r²SCAN+rVV10 is typically 20 to 30% too narrow, by our tests.", "With spin–orbit coupling a gap in r²SCAN+rVV10 is usually too narrow, so it needn't be nearer the real one than the gap without."], "structure": {"cell": {"a": 5.978, "b": 7.781, "c": 11.595}, "sites": [["Au", "4e", 0, 0, 0.1269], ["Au", "4f", 0, 0.5, 0.3492], ["Si", "4g", 0.3685, 0.3475, 0], ["S", "4g", 0.2754, 0.6144, 0], ["S", "8h", 0.2491, 0.7286, 0.3442]], "relaxed_in": "r²SCAN+rVV10", "starting_structure": "a guess, made by putting other elements into another crystal's structure, and relaxing or resizing it with learned potentials"}, "values": {"electron_mass_mₑ": 0.55, "electron_masses_by_direction_mₑ": {"along c": 0.33, "along a": 0.69, "along b": 1.0}, "electron_mass_within_layers_mₑ": 0.82, "electron_density_of_states_mass_mₑ": 1.2, "effective_density_of_conduction_states_at_300_K_per_cm3": 3.1e+19, "conduction_bottom_at": "near k = (0, 0.15, 0)", "distance_to_the_next_conduction_band_eV": 0.31, "hole_mass_mₑ": 0.78, "hole_masses_by_direction_mₑ": {"along a": 0.56, "along c": 0.68, "along b": 1.7}, "hole_mass_within_layers_mₑ": 0.84, "hole_density_of_states_mass_mₑ": 0.84, "effective_density_of_valence_states_at_300_K_per_cm3": 1.9e+19, "valence_top_at": "Γ", "distance_to_the_next_valence_band_eV": 0.33}, "ground_state": {"method": "r²SCAN+rVV10", "program": "dft", "energy_above_hull_meV_per_atom": 60, "magnetic_order": "none"}, "notes_on_the_results": {"notes": ["The conduction band comes within 0.02 eV of its bottom at Γ too.", "The remaining notes are on the crystal's structure and ground state.", "The crystal's relaxation began in space group P2_1/c with 24 atoms in the primitive cell, and ended within 0.03 Å of the higher symmetry of space group Pnnm."]}, "run_times": {"this_property": ["r²SCAN+rVV10 single point with band energies, 6 runs (24 atoms, 18 k-points): from 15 s (bands at 35 k-points) to 90 s (bands at 258 k-points) on 16 vCPUs (Intel Xeon), summing to 4.9 min.", "r²SCAN+rVV10 single point with band energies (24 atoms, 18 k-points, bands at 1 k-point): 16 s on 4 vCPUs (AMD EPYC).", "BoltzTraP2, band interpolation and Boltzmann transport (24 atoms, 6 bands, 747 irreducible k-points): 11 s on 4 vCPUs (AMD EPYC).", "Together these used 80 vCPU-minutes."]}}